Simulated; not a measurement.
{"formula": "Ba2Al3O6F", "space_group": "P-1", "property": "Bader charges", "method": {"name": "r²SCAN, with Bader's analysis of the density", "program": "our DFT code", "known_error": "In our tests on over 100 crystals, our DFT code's and VASP's mean charges of an element differed by 0.01 e in the median, and by about 0.3 e at most, in perchlorates, where our DFT code's match a calculation with all the electrons."}, "notes": ["A Bader charge is not an oxidation state: in a salt it's usually smaller, and in an alloy it also counts how the atoms share the space.", "Our own script averages the atoms' charges, and gives any maximum of the density on a bond between two like atoms of a non-metal or metalloid to those atoms.", "The remaining notes are on the crystal's structure and ground state.", "The gap in r²SCAN is typically 20 to 30% too narrow, by our tests."], "structure": {"cell": {"a": 7.512, "b": 10.818, "c": 10.923, "alpha": 114.02, "beta": 103.08, "gamma": 103.92}, "sites": [["Ba", "2i", 0.1742, 0.4138, 0.368], ["Ba", "2i", 0.1847, 0.347, 0.9568], ["Ba", "2i", 0.232, 0.9895, 0.9988], ["Ba", "2i", 0.246, 0.0494, 0.4159], ["Al", "2i", 0.0403, 0.7541, 0.4609], ["Al", "2i", 0.2814, 0.7064, 0.2434], ["Al", "2i", 0.3366, 0.7213, 0.692], ["Al", "2i", 0.3511, 0.687, 0.9659], ["Al", "2i", 0.3884, 0.0319, 0.7272], ["Al", "2i", 0.4209, 0.4597, 0.7095], ["O", "2i", 0.0877, 0.7318, 0.3046], ["O", "2i", 0.1312, 0.6568, 0.5365], ["O", "2i", 0.1471, 0.9411, 0.5954], ["O", "2i", 0.1967, 0.6527, 0.0574], ["O", "2i", 0.215, 0.3042, 0.5733], ["O", "2i", 0.2511, 0.7314, 0.8334], ["O", "2i", 0.3588, 0.5746, 0.2678], ["O", "2i", 0.4044, 0.532, 0.8802], ["O", "2i", 0.4258, 0.1614, 0.9047], ["O", "2i", 0.448, 0.5915, 0.6506], ["O", "2i", 0.4695, 0.8795, 0.3407], ["O", "2i", 0.4838, 0.9004, 0.7413], ["F", "2i", 0.0303, 0.9502, 0.1569], ["F", "2i", 0.1307, 0.2148, 0.1221]], "relaxed_in": "r²SCAN", "starting_structure": "a guess, made by putting other elements into another crystal's structure, and relaxing or resizing it with learned potentials"}, "values": {"mean_charges_e": {"Ba": 1.65, "Al": 2.56, "O": -1.69, "F": -0.85}, "mean_basin_volumes_Å3": {"Ba": 24.5, "Al": 3.6, "O": 18.1, "F": 15.1}}, "ground_state": {"method": "r²SCAN", "program": "our DFT code", "energy_above_hull_meV_per_atom": 2, "magnetic_order": "none"}, "run_times": {"this_property": ["Our DFT code, r²SCAN single point with Bader charges (48 atoms, 80 k-points): 40 s on 16 vCPUs (AMD EPYC)."]}}